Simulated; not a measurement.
{"formula": "Nb3Mo3Si2", "space_group": "R32", "property": "Bader charges", "method": {"name": "r²SCAN, with Bader's analysis of the density", "program": "our DFT code", "known_error": "In our tests on over 100 crystals, our DFT code's and VASP's mean charges of an element differed by 0.01 e in the median, and by about 0.3 e at most, in perchlorates, where our DFT code's match a calculation with all the electrons."}, "notes": ["A Bader charge is not an oxidation state: in a salt it's usually smaller, and in an alloy it also counts how the atoms share the space.", "Our own script averages the atoms' charges, and gives any maximum of the density on a bond between two like atoms of a non-metal or metalloid to those atoms.", "Electrons between the atoms, as in an electride, count as an atom's unless the density has a maximum there."], "structure": {"cell": {"a": 7.047, "c": 8.645}, "sites": [["Nb", "9d", 0.2516, 0, 0], ["Mo", "9e", 0.7514, 0, 0.5], ["Si", "6c", 0, 0, 0.2499]], "relaxed_in": "r²SCAN", "starting_structure": "a guess, made by putting other elements into another crystal's structure, and relaxing or resizing it with learned potentials"}, "values": {"mean_charges_e": {"Nb": 0.72, "Mo": -0.1, "Si": -0.93}, "mean_basin_volumes_Å3": {"Nb": 14.1, "Mo": 16.2, "Si": 16.4}}, "ground_state": {"method": "r²SCAN", "program": "our DFT code", "energy_above_hull_meV_per_atom": 39, "magnetic_order": "none"}, "run_times": {"this_property": ["Our DFT code, r²SCAN single point with Bader charges (8 atoms, 686 k-points): 33 s on 4 vCPUs (AMD EPYC)."]}}